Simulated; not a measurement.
{"material": "amorphous Si₉₁Mg₉ oxynitride with 36% N", "family": "silicate, aluminate and oxynitride glasses", "design": {"Al": 0, "Mg": 9, "Sr": 0, "La": 0, "Y": 0, "Sc": 0, "Ta": 0, "Ti": 0, "nitrogen": 36}, "nominal_atomic_percent": {"Si": 34.75, "Mg": 3.44, "O": 39.56, "N": 22.25}, "method": "One small cell of this glass, which a learned potential quenched from the melt. r²SCAN in the DFT code relaxed the atoms without spin, in a cell whose volume the potential had set, and HSE06 was run on the result. A gap lies between a cell's highest filled and lowest empty levels at Γ, so tail and defect states count. The formation energy is from the elements' crystals and O₂ and N₂ molecules, with no correction. The quench is many orders of magnitude faster than any real melt's, and the glass has no hydrogen or pores, so a deposited film may be denser or lighter. This composition may crystallise, unmix or lose nitrogen when it is really melted.", "check_against_measurements": "None of these values has been checked against measurements.", "atoms_in_the_cell": {"Mg": 3, "N": 18, "O": 32, "Si": 28}, "shows_crystalline_order": false, "formation_energy_ev_per_atom": -2.126, "r2scan_gap_ev": 2.974, "hse06_gap_ev": 3.912, "relaxation": {"converged": true, "steps": 5, "energy_change_ev": -0.097, "largest_force_left_ev_per_angstrom": 0.044}, "structure_from_the_learned_potential": {"cubic_cell_side_angstrom": 10.095, "positions_angstrom": {"Mg": [[4.214, 2.108, 8.181], [3.551, 1.325, 4.429], [7.144, 2.713, 7.39]], "N": [[9.525, 2.23, 3.283], [7.289, 4.494, 6.346], [3.606, 5.295, 2.191], [8.468, 4.781, 2.625], [5.341, 3.787, 8.058], [8.3, 2.541, 0.948], [2.219, 8.571, 5.457], [8.752, 7.609, 2.5], [7.809, 7.092, 7.601], [5.791, 3.861, 0.961], [0.82, 1.108, 5.925], [4.32, 9.79, 3.487], [3.999, 7.102, 4.316], [0.607, 3.71, 4.746], [1.141, 6.521, 0.981], [8.838, 1.938, 8.229], [9.749, 9.231, 7.304], [0.791, 1.342, 0.997]], "O": [[2.207, 5.734, 6.006], [8.078, 6.568, 4.826], [9.772, 9.31, 4.518], [6.239, 6.214, 2.924], [5.541, 8.44, 8.625], [5.287, 6.315, 6.927], [0.862, 8.99, 1.983], [1.8, 1.096, 3.461], [4.49, 7.781, 1.711], [1.484, 6.377, 3.649], [3.302, 1.828, 6.39], [3.057, 3.076, 0.592], [7.205, 9.438, 4.133], [3.145, 0.054, 1.215], [8.659, 0.068, 2.127], [5.152, 9.276, 5.85], [0.383, 3.496, 9.69], [1.399, 3.566, 7.181], [4.95, 4.145, 5.212], [7.787, 4.199, 9.223], [7.782, 9.557, 8.806], [5.729, 1.049, 8.592], [5.727, 9.831, 0.819], [9.451, 7.97, 9.881], [7.47, 0.626, 6.401], [9.814, 5.604, 6.577], [2.146, 1.727, 8.676], [1.103, 4.187, 2.254], [6.8, 3.026, 3.289], [5.627, 1.603, 4.999], [5.996, 6.065, 9.452], [4.274, 2.823, 3.066]], "Si": [[1.823, 2.012, 7.036], [0.034, 7.681, 1.301], [8.609, 0.45, 7.604], [9.892, 3.941, 3.203], [6.141, 7.019, 8.138], [0.641, 1.965, 4.42], [6.109, 9.787, 9.32], [7.317, 3.619, 1.872], [4.632, 6.571, 2.795], [9.317, 1.483, 1.783], [8.868, 8.184, 8.411], [8.914, 3.015, 9.498], [4.155, 3.763, 1.646], [0.676, 9.435, 5.812], [1.71, 0.26, 1.939], [2.391, 6.895, 4.889], [3.996, 8.748, 4.766], [1.597, 2.491, 0.004], [6.142, 4.442, 9.442], [5.64, 4.73, 6.609], [5.5, 3.028, 4.186], [8.625, 9.101, 3.361], [7.876, 6.301, 3.213], [8.221, 5.878, 6.324], [6.363, 0.126, 5.268], [1.85, 5.67, 2.169], [0.962, 4.677, 6.101], [4.478, 9.4, 1.85]]}}, "structure_relaxed_by_dft": {"cubic_cell_side_angstrom": 10.095, "positions_angstrom": {"Mg": [[4.221, 2.094, 8.165], [3.52, 1.336, 4.409], [7.156, 2.7, 7.353]], "N": [[9.515, 2.24, 3.286], [7.303, 4.496, 6.355], [3.603, 5.314, 2.172], [8.468, 4.787, 2.615], [5.351, 3.771, 8.054], [8.303, 2.528, 0.946], [2.216, 8.575, 5.429], [8.761, 7.607, 2.497], [7.806, 7.083, 7.602], [5.802, 3.863, 0.965], [0.799, 1.116, 5.948], [4.332, 9.803, 3.501], [4.002, 7.108, 4.309], [0.589, 3.717, 4.755], [1.145, 6.514, 0.963], [8.832, 1.941, 8.222], [9.739, 9.225, 7.29], [0.786, 1.349, 1.0]], "O": [[2.204, 5.75, 6.011], [8.094, 6.565, 4.816], [9.78, 9.303, 4.516], [6.24, 6.224, 2.921], [5.541, 8.414, 8.651], [5.298, 6.302, 6.931], [0.868, 8.978, 1.976], [1.774, 1.076, 3.478], [4.49, 7.802, 1.715], [1.479, 6.363, 3.646], [3.273, 1.813, 6.396], [3.055, 3.078, 0.609], [7.208, 9.433, 4.133], [3.144, 0.067, 1.226], [8.648, 0.071, 2.133], [5.163, 9.268, 5.869], [0.382, 3.512, 9.69], [1.397, 3.582, 7.178], [4.953, 4.12, 5.233], [7.79, 4.183, 9.216], [7.782, 9.563, 8.795], [5.726, 1.022, 8.581], [5.72, 9.852, 0.817], [9.434, 7.981, 9.877], [7.476, 0.638, 6.396], [9.815, 5.618, 6.568], [2.152, 1.758, 8.683], [1.11, 4.183, 2.258], [6.808, 3.008, 3.298], [5.63, 1.6, 5.013], [6.012, 6.042, 9.452], [4.277, 2.833, 3.079]], "Si": [[1.809, 2.033, 7.051], [0.044, 7.665, 1.277], [8.613, 0.447, 7.602], [9.894, 3.94, 3.194], [6.141, 7.002, 8.145], [0.616, 1.974, 4.442], [6.102, 9.777, 9.321], [7.323, 3.615, 1.882], [4.639, 6.584, 2.781], [9.317, 1.484, 1.791], [8.853, 8.185, 8.409], [8.917, 3.019, 9.499], [4.156, 3.783, 1.654], [0.68, 9.437, 5.815], [1.697, 0.249, 1.932], [2.39, 6.89, 4.873], [4.004, 8.751, 4.771], [1.589, 2.505, 0.015], [6.154, 4.428, 9.433], [5.657, 4.723, 6.623], [5.514, 3.017, 4.193], [8.63, 9.093, 3.359], [7.88, 6.305, 3.206], [8.225, 5.882, 6.316], [6.369, 0.114, 5.272], [1.84, 5.674, 2.156], [0.964, 4.698, 6.099], [4.481, 9.415, 1.858]]}}, "run_times": ["a learned potential's quench at 7 K/ps in LAMMPS, 4 melts to a run, 4 runs (396 to 403 atoms): 5,162 to 5,450 s each on 4 vCPUs (AMD EPYC).", "a learned potential's quench of 6 small cells in LAMMPS (81 atoms): 233 s on 4 vCPUs (AMD EPYC).", "r²SCAN relaxation, 6 runs (79 to 81 atoms): 23 to 66 s each on 16 vCPUs (AMD EPYC, Intel Xeon).", "r²SCAN single point, 6 runs (79 to 81 atoms): 8 to 22 s each on 16 vCPUs (AMD EPYC, Intel Xeon).", "HSE06 single point, 6 runs (79 to 81 atoms): 31 to 85 s each on 16 vCPUs (AMD EPYC, Intel Xeon)."]}